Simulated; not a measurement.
{"formula": "Hf3Co2Ga4", "space_group": "P-6", "property": "Bader charges", "method": {"name": "r²SCAN, with Bader's analysis of the density", "program": "our DFT code", "known_error": "In our tests on over 100 crystals, our DFT code's and VASP's mean charges of an element differed by 0.01 e in the median, and by about 0.3 e at most, in perchlorates, where our DFT code's match a calculation with all the electrons."}, "notes": ["Sites are numbered by element in the order of the structure's list, and are given only where an element's atoms differ by 0.05 e or more.", "A Bader charge is not an oxidation state: in a salt it's usually smaller, and in an alloy it also counts how the atoms share the space.", "Our own script averages the atoms' charges, and gives any maximum of the density on a bond between two like atoms of a non-metal or metalloid to those atoms.", "Electrons between the atoms, as in an electride, count as an atom's unless the density has a maximum there.", "The values leave out spin–orbit coupling."], "caution": "The crystal's structure or ground state is in some doubt; see the notes after the results.", "structure": {"cell": {"a": 6.531, "c": 3.825}, "sites": [["Hf", "3j", 0.0158, 0.4165, 0], ["Co", "1a", 0, 0, 0], ["Co", "1d", "1/3", "2/3", 0.5], ["Ga", "1f", "2/3", "1/3", 0.5], ["Ga", "3k", 0.0128, 0.7631, 0.5]], "relaxed_in": "r²SCAN", "starting_structure": "a guess, made by putting other elements into another crystal's structure, and relaxing or resizing it with learned potentials"}, "values": {"mean_charges_e": {"Hf": 1.51, "Co": -1.21, "Ga": -0.53}, "charges_of_unlike_sites_e": {"Co1": -1.0, "Co2": -1.42, "Ga1": -1.21, "Ga2": -0.3}, "mean_basin_volumes_Å3": {"Hf": 14.3, "Co": 15.9, "Ga": 16.6}}, "ground_state": {"method": "r²SCAN", "program": "our DFT code", "energy_above_hull_meV_per_atom": 0, "magnetic_order": "antiferromagnetic"}, "notes_on_the_results": {"notes": ["The remaining notes are on the crystal's structure and ground state.", "Only some starts reach its moments, and DFT often gives such a metal moments that the real one lacks, so this one's may not be real."]}, "run_times": {"this_property": ["Our DFT code, r²SCAN single point with Bader charges (18 atoms, 448 k-points, spin-polarised): 1.7 min on 16 vCPUs (AMD EPYC)."]}}